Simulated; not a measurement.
{"formula": "CaHf(PO4)2", "space_group": "Pnma", "property": "orbital make-up of the electronic states", "method": {"name": "r²SCAN, with Löwdin's projections of the states", "program": "our DFT code", "known_error": "In our tests on 61 crystals, our DFT code and VASP agreed within 0.05 eV on a centre and 1 point on a share nine times in ten, but another choice of orbitals often changes a share by 10 to 60% of itself, and typically moves a centre by 0.1 eV, or by 0.3 for an early metal's d and 0.7 for a metal's p."}, "notes": ["Our DFT code projects the states on free atoms' orbitals, made orthogonal by Löwdin's method, and our own script averages over energy, so counts and shares are approximate.", "A shell's centre is the mean energy of the middle 80% of its filled states, over all its element's atoms, and its marks are the means around their 10% and 90% points. Its count includes its share of the bonds, so a formally empty shell has one too.", "What a shell has below the lowest energy that is counted, as in the 2s bands of N, O and F, is left out, so its count can be short.", "Energies are from the valence-band top, and states are counted down to −12 eV. A shell may have gaps between its marks, so its centre is a mean and needn't be a level. Weight in a distant band can pull a mark far out, and the centre too.", "The shares of the highest filled and the lowest empty state are means over any states that are degenerate with them. Those within 0.3 eV can differ, since a flatter band nearby can outweigh that state.", "The rest of the states lies in shells that aren't named, such as most elements' outer s, or in no orbital, as between the atoms. Most metals' empty p shells aren't projected on, so their neighbours' counts and shares take in part of that weight.", "The empty d shell of Ca is projected on for the shares, and not for the counts.", "The d shell of Ca is wide enough to take in part of the neighbours' states, so its weight in the filled states can be too high.", "These states are calculated without spin–orbit coupling, which would split Hf 5d.", "The remaining notes are on the crystal's structure and ground state.", "The gap in r²SCAN is typically 20 to 30% too narrow, by our tests."], "values": {"filled_shells": {"Hf 5d": {"electrons_per_atom": 1.7, "centre_eV": -3.95, "lower_mark_eV": -7.1, "upper_mark_eV": -1.3}, "P 3p": {"electrons_per_atom": 1.0, "centre_eV": -4.98, "lower_mark_eV": -6.0, "upper_mark_eV": -2.6}, "O 2p": {"electrons_per_atom": 5.0, "centre_eV": -2.67, "lower_mark_eV": -6.1, "upper_mark_eV": -0.5}}, "shares_within_0.3_eV_of_the_valence_band_top_percent": {"O 2p": 98, "Ca 3d": 1, "the rest": 1}, "shares_within_0.3_eV_of_the_conduction_band_bottom_percent": {"Hf 5d": 77, "O 2p": 11, "P 3p": 5, "Ca 3d": 1, "the rest": 7}, "shares_of_the_highest_filled_state_percent": {"O 2p": 97, "Ca 3d": 1, "the rest": 1}, "shares_of_the_lowest_empty_state_percent": {"Hf 5d": 75, "P 3p": 9, "O 2p": 9, "the rest": 7}}, "structure": {"cell": {"a": 6.218, "b": 6.709, "c": 14.532}, "sites": [["Ca", "4c", 0.0549, 0.25, 0.1482], ["Hf", "4c", 0.1762, 0.25, 0.6092], ["P", "4c", 0.0443, 0.25, 0.3843], ["P", "4c", 0.1324, 0.25, 0.8527], ["O", "4c", 0.1716, 0.25, 0.749], ["O", "4c", 0.1846, 0.25, 0.2982], ["O", "4c", 0.2002, 0.25, 0.4676], ["O", "4c", 0.3436, 0.25, 0.9042], ["O", "8d", 0.0167, 0.5769, 0.119], ["O", "8d", 0.108, 0.5683, 0.6126]], "relaxed_in": "r²SCAN", "starting_structure": "a guess, made by putting other elements into another crystal's structure, and relaxing or resizing it with learned potentials"}, "ground_state": {"method": "r²SCAN", "program": "our DFT code", "energy_above_hull_meV_per_atom": 0, "magnetic_order": "none"}, "run_times": {"this_property": ["Our DFT code, r²SCAN single point with density of states, 2 runs (48 atoms, 48 k-points, 324-point k-mesh for the density of states): 1.7 to 3.1 min each on 16 vCPUs (Intel Xeon).", "Of these, the runs added for the analysis of the shells (methods run: r²SCAN) used 28 vCPU-minutes.", "Of these, the runs added for the analysis of the band edges (methods run: r²SCAN) used 50 vCPU-minutes.", "A calculation may also rest on runs that weren't added for it."]}}